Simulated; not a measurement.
{"series": "Adsorption of the compounds SiX4 on Ru(0001), with a full layer of H in fcc hollows, beyond DFT", "what_changes": "the ligands", "about": "These values are gathered from the members' own records, and the series may have further members that aren't given here. A pair of members is compared in the methods that have both. The methods disagree on it if two put it in opposite orders, each by more than any stated margin, and it's otherwise too close to tell if one is within that margin. Signs are counted likewise. A percentage is null where the mean size is within the margin. Agreement between methods doesn't show that they're right.", "quantities": [{"quantity": "adsorption energy, in eV", "methods_and_checks": ["Plane-wave PAW DFT, with one adsorbate in a periodic slab's cell. A learned potential proposed the poses, r²SCAN+rVV10 relaxed the best, and the other functionals took its lowest structure, which they relaxed again on metals and left as it was elsewhere, so another form may be lower in them. Each value is for the lowest structure found in which the adsorbate stays whole, counted from the clean slab and the free adsorbate, and is negative for binding. A member that reacted in every start, or in effect in its lowest structure, is missing. Reactions weren't searched for and no barrier was calculated, so a member with no remark on a lower product may be only metastable too. Members can also differ in their cell, as each one's coverage shows, and unlike surfaces in their slab's thickness and in how fully they're ended. The methods beyond DFT are single points on r²SCAN+rVV10's structures. The RPA takes the whole slab and PBEsol's orbitals, and rSE adds renormalised single excitations. A CCSD(T)-corrected value is RPA+rSE's on the slab, or failing that r²SCAN+rVV10's, plus CCSD(T)'s difference from it on a capped cluster."], "members": [{"member": "SiH4", "note": "1.0 per nm²; no bond to the surface; in r²SCAN+rVV10 its class is unchecked against measurements; in RPA its class is unchecked against measurements", "RPA": -0.16, "r²SCAN+rVV10": -0.22, "rev-vdW-DF2": -0.19, "vdW-DF2": -0.19}, {"member": "SiCl4", "note": "1.0 per nm²; no bond to the surface; in r²SCAN+rVV10 its class is unchecked against measurements; in RPA its class is unchecked against measurements", "RPA": -0.35, "r²SCAN+rVV10": -0.44, "rev-vdW-DF2": -0.37, "vdW-DF2": -0.37}], "agreement": {"margin": 0.05, "all methods": {"on_each_member's_sign": {"agree": 2, "disagree": 0}, "on_each_pair's_order": {"agree": 1, "disagree": 0}}, "r²SCAN+rVV10 against RPA": {"on_each_member's_sign": {"agree": 2, "disagree": 0}, "on_each_pair's_order": {"agree": 1, "disagree": 0}, "mean_difference": -0.075, "mean_absolute_difference_as_percent_of_the_mean_size": 29.4, "mean_absolute_difference_in_changes_between_members_as_percent_of_their_mean_size": 15.8}, "rev-vdW-DF2 against RPA": {"on_each_member's_sign": {"agree": 2, "disagree": 0}, "on_each_pair's_order": {"agree": 1, "disagree": 0}, "mean_difference": -0.025, "mean_absolute_difference_as_percent_of_the_mean_size": 9.8, "mean_absolute_difference_in_changes_between_members_as_percent_of_their_mean_size": 5.3}, "vdW-DF2 against RPA": {"on_each_member's_sign": {"agree": 2, "disagree": 0}, "on_each_pair's_order": {"agree": 1, "disagree": 0}, "mean_difference": -0.025, "mean_absolute_difference_as_percent_of_the_mean_size": 9.8, "mean_absolute_difference_in_changes_between_members_as_percent_of_their_mean_size": 5.3}}}]}